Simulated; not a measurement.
{"material": "C2/c Ta₆S(001) on Pnma Ca₂SiO₄(100)", "family": "metals on semiconductors and insulators", "design": {"substrate": "Ca2SiO4", "film": "Ta6S", "fit": 1}, "method": "One abrupt interface between two stoichiometric slabs in vacuum, at 0 K, with the film strained to the substrate. Indices are on the axes of each space group's standard setting. Each crystal was relaxed beforehand in r²SCAN+rVV10 in VASP. The learned potential PET-MAD ranked its faces and endings, and with D3 chose the arrangement, and but for magnetic metals and some other magnets set the film's thinning and inner displacements and each slab's far face, which DFT holds as they are. r²SCAN+rVV10 in our DFT code (PAW, 480 eV, dipole correction) relaxed up to 6 Å on each side of the interface, and the same atoms of each slab alone, for up to three pairs of endings. The values are those of the pair with the highest work of separation less the cost of its two cuts, which is the potential's less what the bare slabs gain in DFT. Band edges are those of the unstrained bulk crystals in HSE06, plus any spin–orbit shift from r²SCAN in VASP, lined up by the atoms' potentials in each slab's middle, and followed to the interface along any field there.", "check_against_measurements": {"summary": "The barriers were compared with published measurements on 249 pairs, whatever face was measured and with a pair's two barriers related by its measured gap, and were 0.45 eV off for electrons and 0.53 for holes (root mean square), with the largest misses on wide gaps. Their differences between two substrates under one metal beat predicting none, though for electrons only narrowly without the gaps of over 5 eV, but those between two metals on one substrate didn't: they were 0.44 eV off against 0.38, though 70% of those measured at 0.2 eV or more had the right sign. The works were compared with those of 62 pairs, mostly from liquid drops on ceramics or glass and then raised by 28% (the median by which the solid metals' calculated surface energies exceed their liquids' measured surface tensions), and were 0.76 J/m² too high on average, most of all on nitrides, SiC and diamond, and their differences were worse than predicting none (1.04 against 0.54 J/m²). The dipole is unchecked. Where two metals' barriers were calculated to differ by 0.65 eV or more, the measured difference was typically a third of that, so a ranking of metals is the calculation's, and may not hold in real contacts. The 25 electron barriers that were calculated at 0.6 eV or less, with 1.5 eV or more for holes, were 0.5 eV too low on average. About a fifth of the library was added after this comparison: most of its magnets, ordered alloys and semimetals, every crystal of over 24 atoms, and those with Pr, Nd or a noble gas. Eleven electron barriers with those metals, seven of them Cr's, were then 0.77 eV off, or 0.43 without Cr on BN, which was 2.2 eV too low. Three more were stopped unfinished.", "properties": {"electron barrier": {"bar": "missed, with an error in a change of substrate of 0.63 eV, against a bar of 0.40 and 1.31 for predicting no change", "least_change_taken_as_resolved": "0.65 eV"}, "hole barrier": {"bar": "missed, with an error in a change of substrate of 0.80 eV, against a bar of 0.40 and 1.71 for predicting no change", "least_change_taken_as_resolved": "0.8 eV"}}, "failed": {"a barrier's change between two metals on one substrate": "an error of 0.44 eV, against a bar of 0.40 and 0.38 for predicting no change", "work of separation": "an error in a change of 1.04 J/m², against a bar of 0.45 and 0.54 for predicting no change"}}, "known_limit": "Against measurements of liquid metals on crystals with a gap, this method's works of separation did worse than predicting no change. They are those of ideal, clean faces, and can be many times the measured ones, above all on diamond, SiC and nitrides.", "warnings": ["Only those faces of Ca₂SiO₄ that have small cells were tried, so it may have one of lower energy.", "Only those faces of Ta₆S that have small cells were tried, so it may have one of lower energy.", "Nothing tests how far the two crystals would react in time, or whether this interface could be grown. Other faces, endings or oxygen contents can give very different values."], "caution": "Some of these results are doubtful; see the notes after them.", "substrate": {"formula": "Ca2SiO4", "space_group": "Pnma", "lattice_lengths_A": [11.174, 6.745, 5.072], "face": "(100)", "cells_in_the_ending": 1, "outer_planes_before_relaxing": "Ca, O₂ at 0.6 Å, SiO at 1.4 Å, O at 2.0 Å", "on_the_relaxed_bare_face": "each element's outermost atom lies at a depth of 0.0 Å for Ca, 0.3 Å for O and 1.0 Å for Si", "hse06_gap_eV": 5.93, "r2scan_rvv10_gap_without_spin_orbit_coupling_eV": 4.7, "spin_orbit_coupling_included": false, "bare_ionisation_energy_eV": 5.47, "bare_electron_affinity_eV": -0.46}, "film": {"formula": "Ta6S", "space_group": "C2/c", "lattice_lengths_A": [14.161, 5.256, 14.791], "face": "(001)", "cells_in_the_ending": 1, "outer_planes_before_relaxing": "Ta, TaS at 0.6 Å, TaS at 1.8 Å, Ta₂ at 2.5 Å (the cut goes through a plane of Ta₂, and leaves it partly filled, with Ta)", "on_the_relaxed_bare_face": "each element's outermost atom lies at a depth of 0.0 Å for S and 0.3 Å for Ta", "note": "The lattice lengths are the unstrained crystal's, and the bare levels the strained film's.", "bare_work_function_eV": 3.7}, "fit": "2 cells of Ta₆S(001) on 2 of Ca₂SiO₄(100), with [010] along [001], in 68.4 Å² and 168 atoms; the film is strained by −3.5% and −4.7% in the plane and +4.3% along its normal", "values": {"electron_barrier_eV": 1.2, "hole_barrier_eV": 4.73, "work_of_separation_J_per_m2": 1.48, "shortest_distance_across_A": 2.08, "interface_dipole_eV": 2.96}, "standard_errors": {"work_of_separation_J_per_m2": 0.06, "electron_barrier_eV": 0.18, "hole_barrier_eV": 0.18, "interface_dipole_eV": 0.16, "shortest_distance_across_A": 0.07}, "definitions": {"electron_barrier_eV": "The substrate's conduction edge less the Fermi level.", "hole_barrier_eV": "The Fermi level less the substrate's valence edge.", "work_of_separation_J_per_m2": "The energy to part the interface into two relaxed slabs, with the film still strained.", "shortest_distance_across_A": "The shortest distance between an atom of the substrate and one of the film.", "interface_dipole_eV": "How far joining raises the film's levels against the substrate's, from where a common vacuum level puts them.", "standard_errors": "Rough allowances for tied endings, a field in a slab, charge in r²SCAN's bands or a semimetal's gap on the k-mesh. They aren't statistical, and leave out the method's own error."}, "search": ["the learned potential PET-MAD, with D3's dispersion, relaxed 32 placings of 2 pairs of endings, and has a work of separation of 1.81 J/m² for this one", "Ca₂SiO₄ ends, before relaxing and in one cell of its face, in Ca, O₂ at 0.6 Å, SiO at 1.4 Å, O at 2.0 Å", "Ta₆S ends, before relaxing and in one cell of its face, in Ta, TaS at 0.6 Å, TaS at 1.8 Å, Ta₂ at 2.5 Å (the cut goes through a plane of Ta₂, and leaves it partly filled, with Ta)"], "other_endings": ["in the same DFT with Ta₆S ending in Ta, Ta₂ at 1.0 Å, Ta₂ at 1.9 Å, Ta₂ at 2.8 Å (the cut goes through a plane of Ta₂, and leaves it partly filled, with Ta), which ranks 0.03 J/m² behind: electron barrier 1.56 eV, hole barrier 4.37 eV, dipole +2.64 eV and work of separation 1.61 J/m², with a bare work function of 3.74 eV for Ta₆S and Ta–O nearest across (its joined cell's furthest atom, of O, moved 0.63 Å)", "another pair of endings ties with the first, in this ranking or in the potential's alone, so its values could have come first"], "bonding": "shortest distance across 2.08 Å (Ta–O, the film's atom first); contacts within 1.17 times their covalent radii and 0.7 Å of both atoms' shortest: Ta–O 5.8 per nm² at 2.08–2.47 Å, S–Ca 5.8 per nm² at 2.64–3.09 Å, Ta–Si 1.5 per nm² at 2.77 Å, Ta–Ca 1.5 per nm² at 3.32 Å", "structure": {"cell_A": [[5.072, 0.0, 0.0], [0.0, 13.49, 0.0], [0.0, 0.0, 50.4]], "symbols": "Ca O O Si O O Ca Ca O O Si O O Ca Ca O O Si O O Ca Ca O O Si O O Ca Ca O O Si O O Ca Ca O O Si O O Ca Ca O O Si O O Ca Ca O O Si O O Ca Ca O O Si O O Ca Ca O O Si O O Ca Ca O O Si O O Ca Ca O O Si O O Ca Ca O O Si O O Ca Ca O O Si O O Ca Ca O O Si O O Ca Ca O O Si O O Ca Ta Ta Ta Ta Ta Ta Ta Ta Ta Ta S S Ta Ta Ta Ta Ta Ta Ta Ta Ta Ta Ta Ta S S Ta Ta Ta Ta Ta Ta Ta Ta Ta Ta Ta Ta S S Ta Ta Ta Ta Ta Ta Ta Ta Ta Ta Ta Ta S S Ta Ta", "substrate_atoms": 112, "positions_from_the_learned_potential_A": [[2.29, 5.06, 7.46], [1.53, 0.31, 7.81], [1.53, 3.06, 7.82], [2.11, 1.69, 8.51], [3.71, 1.69, 8.71], [3.59, 5.06, 9.15], [5.02, 3.32, 9.58], [5.02, 0.05, 9.58], [1.41, 1.69, 10.03], [1.28, 5.06, 10.54], [2.89, 5.06, 10.67], [3.54, 6.36, 11.41], [3.54, 3.75, 11.4], [2.57, 1.69, 11.97], [0.05, 5.06, 12.67], [1.03, 0.37, 13.3], [1.03, 3.0, 13.3], [0.37, 1.69, 14.04], [3.81, 1.69, 14.08], [4.05, 5.06, 14.68], [2.54, 3.37, 15.12], [2.54, 0.0, 15.12], [1.03, 1.69, 15.56], [1.26, 5.06, 16.16], [4.71, 5.06, 16.2], [4.04, 6.37, 16.94], [4.04, 3.74, 16.94], [5.02, 1.69, 17.57], [2.48, 5.06, 18.26], [1.51, 0.37, 18.89], [1.51, 3.0, 18.89], [2.17, 1.69, 19.63], [3.8, 1.69, 19.67], [3.56, 5.06, 20.27], [0.0, 3.37, 20.71], [0.0, 0.0, 20.71], [1.51, 1.69, 21.15], [1.28, 5.06, 21.75], [2.9, 5.06, 21.79], [3.56, 6.37, 22.53], [3.56, 3.74, 22.53], [2.59, 1.69, 23.16], [0.02, 5.07, 23.86], [0.97, 0.48, 24.43], [1.03, 3.1, 24.57], [0.35, 1.77, 25.23], [3.8, 1.78, 25.29], [4.14, 5.16, 26.13], [2.54, 3.4, 26.36], [2.49, 0.04, 26.14], [0.99, 1.7, 26.76], [1.37, 4.99, 27.52], [4.84, 5.01, 27.6], [4.27, 6.18, 28.65], [4.1, 3.64, 28.2], [4.86, 1.52, 28.7], [2.29, 11.81, 7.46], [1.53, 7.06, 7.81], [1.53, 9.81, 7.82], [2.11, 8.43, 8.51], [3.71, 8.43, 8.71], [3.59, 11.8, 9.15], [5.02, 10.06, 9.58], [5.02, 6.8, 9.58], [1.41, 8.43, 10.03], [1.28, 11.8, 10.54], [2.89, 11.8, 10.67], [3.54, 13.11, 11.41], [3.54, 10.5, 11.4], [2.57, 8.43, 11.97], [0.05, 11.8, 12.67], [1.03, 7.12, 13.3], [1.03, 9.75, 13.3], [0.37, 8.43, 14.04], [3.81, 8.43, 14.08], [4.05, 11.8, 14.68], [2.54, 10.12, 15.12], [2.54, 6.75, 15.12], [1.03, 8.43, 15.56], [1.26, 11.8, 16.16], [4.71, 11.8, 16.2], [4.04, 13.12, 16.94], [4.04, 10.49, 16.94], [5.02, 8.43, 17.57], [2.48, 11.8, 18.26], [1.51, 7.12, 18.89], [1.51, 9.75, 18.89], [2.17, 8.43, 19.63], [3.8, 8.43, 19.67], [3.56, 11.8, 20.27], [0.0, 10.12, 20.71], [0.0, 6.75, 20.71], [1.51, 8.43, 21.15], [1.28, 11.8, 21.75], [2.9, 11.8, 21.79], [3.56, 13.12, 22.53], [3.56, 10.49, 22.53], [2.59, 8.43, 23.16], [0.12, 11.81, 23.76], [1.06, 7.02, 24.6], [0.96, 9.63, 24.47], [0.35, 8.33, 25.26], [3.8, 8.31, 25.33], [3.87, 11.82, 25.56], [2.5, 10.09, 26.16], [2.51, 6.7, 26.44], [1.0, 8.39, 26.8], [1.21, 11.82, 26.7], [4.73, 11.81, 26.93], [4.09, 13.03, 27.86], [4.16, 10.52, 27.79], [5.02, 8.66, 28.76], [4.9, 7.89, 42.94], [4.9, 10.33, 42.04], [2.38, 8.55, 41.97], [1.12, 6.11, 41.28], [3.66, 6.07, 41.26], [2.46, 10.45, 40.16], [4.88, 8.47, 40.1], [2.37, 4.62, 39.2], [2.38, 7.58, 39.15], [4.91, 6.04, 38.35], [1.14, 9.53, 38.28], [2.22, 6.05, 37.24], [3.56, 9.56, 37.23], [0.98, 8.0, 36.42], [1.04, 10.99, 36.37], [3.59, 7.05, 35.33], [0.9, 5.17, 35.28], [4.76, 9.51, 34.45], [2.25, 9.46, 34.41], [0.96, 7.08, 33.41], [3.53, 5.16, 33.23], [3.49, 8.11, 32.3], [3.54, 11.12, 32.33], [0.83, 9.51, 31.88], [2.21, 6.27, 31.2], [2.65, 9.7, 30.25], [4.83, 6.27, 30.85], [3.12, 4.42, 29.92], [2.36, 1.14, 42.94], [2.36, 3.59, 42.04], [4.92, 1.81, 41.97], [3.66, 12.86, 41.28], [1.12, 12.82, 41.26], [5.0, 3.7, 40.16], [2.35, 1.72, 40.1], [4.9, 11.37, 39.2], [4.92, 0.83, 39.15], [2.37, 12.78, 38.35], [3.68, 2.78, 38.28], [4.76, 12.8, 37.24], [1.02, 2.81, 37.23], [3.51, 1.25, 36.42], [3.57, 4.25, 36.37], [1.05, 0.38, 35.44], [3.45, 11.89, 35.37], [2.27, 2.79, 34.36], [4.83, 2.73, 34.37], [3.51, 0.31, 33.58], [1.01, 11.9, 33.58], [1.05, 1.09, 32.34], [0.97, 4.15, 32.06], [3.63, 2.49, 31.8], [4.11, 0.04, 31.12], [1.74, 2.43, 30.26], [1.14, 12.02, 30.77], [3.84, 11.72, 29.54]], "relaxed_positions_A": [[2.29, 5.06, 7.46], [1.53, 0.31, 7.81], [1.53, 3.06, 7.82], [2.11, 1.69, 8.51], [3.71, 1.69, 8.71], [3.59, 5.06, 9.15], [5.02, 3.32, 9.58], [5.02, 0.05, 9.58], [1.41, 1.69, 10.03], [1.28, 5.06, 10.54], [2.89, 5.06, 10.67], [3.54, 6.36, 11.41], [3.54, 3.75, 11.4], [2.57, 1.69, 11.97], [0.05, 5.06, 12.67], [1.03, 0.37, 13.3], [1.03, 3.0, 13.3], [0.37, 1.69, 14.04], [3.81, 1.69, 14.08], [4.05, 5.06, 14.68], [2.54, 3.37, 15.12], [2.54, 0.0, 15.12], [1.03, 1.69, 15.56], [1.26, 5.06, 16.16], [4.71, 5.06, 16.2], [4.04, 6.37, 16.94], [4.04, 3.74, 16.94], [5.02, 1.69, 17.57], [2.48, 5.06, 18.26], [1.51, 0.37, 18.89], [1.51, 3.0, 18.89], [2.17, 1.69, 19.63], [3.8, 1.69, 19.67], [3.56, 5.06, 20.27], [0.0, 3.37, 20.71], [0.0, 0.0, 20.71], [1.51, 1.69, 21.15], [1.28, 5.06, 21.75], [2.9, 5.06, 21.79], [3.56, 6.37, 22.53], [3.56, 3.74, 22.53], [2.59, 1.69, 23.16], [0.01, 5.09, 23.9], [0.96, 0.49, 24.42], [1.02, 3.1, 24.54], [0.32, 1.78, 25.22], [3.77, 1.78, 25.27], [4.06, 5.15, 26.06], [2.51, 3.43, 26.36], [2.45, 0.07, 26.2], [0.95, 1.71, 26.75], [1.32, 5.02, 27.37], [4.8, 5.1, 27.53], [4.33, 6.4, 28.43], [4.09, 3.73, 28.21], [4.85, 1.53, 28.73], [2.29, 11.81, 7.46], [1.53, 7.06, 7.81], [1.53, 9.81, 7.82], [2.11, 8.43, 8.51], [3.71, 8.43, 8.71], [3.59, 11.8, 9.15], [5.02, 10.06, 9.58], [5.02, 6.8, 9.58], [1.41, 8.43, 10.03], [1.28, 11.8, 10.54], [2.89, 11.8, 10.67], [3.54, 13.11, 11.41], [3.54, 10.5, 11.4], [2.57, 8.43, 11.97], [0.05, 11.8, 12.67], [1.03, 7.12, 13.3], [1.03, 9.75, 13.3], [0.37, 8.43, 14.04], [3.81, 8.43, 14.08], [4.05, 11.8, 14.68], [2.54, 10.12, 15.12], [2.54, 6.75, 15.12], [1.03, 8.43, 15.56], [1.26, 11.8, 16.16], [4.71, 11.8, 16.2], [4.04, 13.12, 16.94], [4.04, 10.49, 16.94], [5.02, 8.43, 17.57], [2.48, 11.8, 18.26], [1.51, 7.12, 18.89], [1.51, 9.75, 18.89], [2.17, 8.43, 19.63], [3.8, 8.43, 19.67], [3.56, 11.8, 20.27], [0.0, 10.12, 20.71], [0.0, 6.75, 20.71], [1.51, 8.43, 21.15], [1.28, 11.8, 21.75], [2.9, 11.8, 21.79], [3.56, 13.12, 22.53], [3.56, 10.49, 22.53], [2.59, 8.43, 23.16], [0.12, 11.83, 23.79], [1.06, 7.04, 24.56], [0.95, 9.65, 24.39], [0.34, 8.36, 25.21], [3.79, 8.35, 25.27], [3.83, 11.87, 25.56], [2.48, 10.11, 26.09], [2.51, 6.76, 26.49], [1.0, 8.46, 26.74], [1.17, 11.82, 26.65], [4.69, 11.82, 26.93], [4.09, 13.02, 27.9], [4.09, 10.52, 27.75], [5.0, 8.64, 28.72], [4.81, 7.71, 43.0], [4.81, 10.16, 42.09], [2.29, 8.38, 42.03], [1.03, 5.94, 41.33], [3.57, 5.9, 41.32], [2.37, 10.27, 40.22], [4.79, 8.29, 40.16], [2.28, 4.45, 39.25], [2.3, 7.4, 39.21], [4.82, 5.86, 38.41], [1.05, 9.35, 38.34], [2.14, 5.88, 37.29], [3.47, 9.38, 37.28], [0.89, 7.82, 36.48], [0.95, 10.82, 36.43], [3.48, 6.87, 35.35], [0.8, 5.03, 35.36], [4.67, 9.33, 34.48], [2.15, 9.29, 34.43], [0.87, 6.87, 33.4], [3.46, 4.99, 33.23], [3.37, 7.96, 32.32], [3.42, 10.92, 32.31], [0.71, 9.33, 31.87], [2.19, 6.03, 31.18], [2.51, 9.55, 30.17], [4.79, 6.19, 30.86], [3.28, 4.2, 30.06], [2.28, 0.96, 43.0], [2.28, 3.41, 42.09], [4.83, 1.63, 42.03], [3.57, 12.68, 41.33], [1.04, 12.64, 41.32], [4.91, 3.53, 40.22], [2.26, 1.55, 40.16], [4.82, 11.19, 39.25], [4.83, 0.66, 39.21], [2.28, 12.6, 38.41], [3.59, 2.61, 38.34], [4.67, 12.62, 37.29], [0.94, 2.64, 37.28], [3.43, 1.07, 36.48], [3.48, 4.07, 36.43], [0.98, 0.2, 35.47], [3.36, 11.71, 35.44], [2.2, 2.63, 34.41], [4.76, 2.58, 34.43], [3.47, 0.11, 33.64], [0.9, 11.73, 33.57], [1.06, 0.92, 32.4], [0.91, 3.89, 32.02], [3.62, 2.22, 31.88], [4.21, -0.16, 31.15], [1.83, 2.21, 30.23], [1.1, 11.74, 30.71], [3.71, 11.65, 29.52]], "largest_force_eV_per_A": 0.078}, "notes_on_the_results": {"warnings": ["The slab of Ca₂SiO₄ carries a field, by which its levels are put 0.31 eV lower at the interface than in its middle. The values are less sure for that.", "The joined cell has rearranged, moving an atom of Ta in Ta₆S by 1.6 Å, and another search could end elsewhere.", "Alone, the slab of Ta₆S has rearranged, moving an atom of Ta by 2.1 Å. Its bare levels are that slab's, and the work is measured against it."]}, "run_times": ["structure search with the learned potential PET-MAD and D3 (168 atoms): 327 s on 16 vCPUs (AMD EPYC).", "r²SCAN+rVV10 potentials and edges of a bulk crystal in our DFT code (28 atoms): 15 s on 16 vCPUs (AMD EPYC).", "HSE06 band edges of a bulk crystal in our DFT code (28 atoms): 21 s on 60 vCPUs (AMD EPYC).", "r²SCAN+rVV10 relaxation of a slab in our DFT code, 5 runs (56 to 168 atoms): 164 to 2,431 s each on 16 vCPUs (Intel Xeon).", "r²SCAN+rVV10 single point of a slab in our DFT code, 2 runs (168 atoms): 269 to 378 s each on 60 vCPUs (Intel Xeon).", "r²SCAN+rVV10 single point of a slab in our DFT code, 3 runs (56 to 112 atoms): 56 to 245 s each on 16 vCPUs (AMD EPYC, Intel Xeon)."]}